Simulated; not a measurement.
{"material": "Fdd2 Au₂O₃(110) on Fm-3m Mg₂Sn(110)", "family": "junctions of semiconductors and insulators", "design": {"substrate": "Mg2Sn", "film": "Au2O3", "fit": 1}, "method": "Our DFT code. r²SCAN+rVV10 with PAW at 480 eV and a dipole correction, on two stoichiometric slabs that meet at one interface, in vacuum. A metal's slab is about 12 Å thick, and another's about 18 to 22 Å, or less in the densest crystals. The learned potential PET-MAD, with D3, thins the strained film, relaxes each slab's far face, and searches the placings of a few stored endings. It moves a magnetic metal, and some other magnets, only as a whole, and those thin as a usual metal does. For up to three pairs of endings, DFT then relaxes up to 6 Å on each side of the interface, with the rest of the film rigid, and the same atoms of each slab alone. The values are those of the pair with the highest work of separation less the cost of its two cuts, which is the potential's less what the bare slabs gain in DFT. Band edges are the unstrained bulk crystals' in HSE06, plus spin–orbit shifts from r²SCAN in VASP where an element is as heavy as Cu (in a magnet, only with Se, Br, Te or I). They are lined up by the atoms' potentials in each slab's middle, and followed to the interface along any field there. Where a metal's carriers enter r²SCAN's own bands, they are read just behind the relaxed atoms. The crystals were relaxed once beforehand in VASP's r²SCAN+rVV10, and PET-MAD ranked their faces.", "check_against_measurements": {"summary": "The valence offsets were compared with published measurements on 103 pairs, whatever face was measured, and the conduction offsets on 40, many of them derived from measured gaps. They were 0.91 and 0.93 eV off (root mean square). Half of the valence offsets were within 0.38 eV, but 19 missed by over 1 eV, and the worst by 3.9 eV. Sorted afterwards, those with a face that is said to be made neutral by a partly filled plane, or with a warning of a field, did no better than predicting no change, and those with a gap of over 6 eV were about 1.2 eV off. The work and the dipole are unchecked. About a fifth of the library was added after this comparison: most of its magnets, ordered alloys and semimetals, every crystal of over 24 atoms, and those with Pr, Nd or a noble gas.", "properties": {"valence offset": {"bar": "missed, with a mean error in a change of 0.92 eV, against a bar of 0.35 and 1.76 for predicting no change", "least_change_taken_as_resolved": "0.95 eV"}, "conduction offset": {"bar": "missed, with a mean error in a change of 0.70 eV, against a bar of 0.35 and 1.42 for predicting no change", "least_change_taken_as_resolved": "0.95 eV"}}}, "known_limit": "Our DFT code often warns that a k-mesh, which is shifted off Γ, lacks the crystal's symmetry. For 107 bulk crystals with that warning, the HSE06 gaps were within 0.1 eV of VASP's. Its effect on the slabs is untested.", "no_result": "In the learned potential PET-MAD the two crystals' atoms mix at once, so the search found no abrupt interface.", "run_times": ["r²SCAN+rVV10 potentials and edges of a bulk crystal in our DFT code, 2 runs (3 to 10 atoms): 4 to 10 s each on 16 vCPUs (AMD EPYC).", "HSE06 band edges of a bulk crystal in our DFT code, 2 runs (3 to 10 atoms): 6 to 13 s each on 16 vCPUs (AMD EPYC)."]}